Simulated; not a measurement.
{"series": "Selective deposition: each precursor on a layer of SiMe₂(NMe₂)₂ [bis(dimethylamino)dimethylsilane] on amorphous WO₃ with 4.1 OH per nm² (a model of tungsten's native oxide)", "what_changes": "the precursor", "about": "These values are gathered from the members' own records, and the series may have further members that aren't given here. A pair of members is compared in the methods that have both. The methods disagree on it if two put it in opposite orders, each by more than any stated margin, and it's otherwise too close to tell if one is within that margin. Signs are counted likewise. A percentage is null where the mean size is within the margin. Agreement between methods doesn't show that they're right.", "quantities": [{"quantity": "the whole precursor's adsorption energy on the full layer, in eV", "methods_and_checks": ["Plane-wave PAW DFT on slabs in the DFT code. Learned potentials proposed the structures, r²SCAN+rVV10 converged them, and any other method is a single point on those. Energies have no zero-point terms. Each member has the fastest of its searched reactions, by transition-state theory at 250 °C and 10 Pa, so the sort can change along the series. A product can fall back until its by-product leaves, or until a further step uses it up, which is assumed to take a second. An H atom that splits off an arriving molecule on a metal is assumed not to return. The layer is one packing in a small periodic cell, on an ideal slab, and a missing molecule repeats in every cell. A real layer has a range of gaps, and boundaries and dirt, and can spread aside to make room. A co-reactant can also change it, as by hydrolysing a silane's remaining ligands. So these numbers don't say whether a real film grows. No barrier in a layer has been checked against a measurement. Forty cases on layers were searched again, from another seed and with twice the effort. In r²SCAN+rVV10, 76 bound states moved by 0.06 eV on average (5% of the binding), and three were lower by 0.2 to 0.9 eV. 126 reactions' tops moved by 0.15 eV (13% of their mean distance from the gas's level): 12 were lower by 0.2 to 1.3 eV, and 14 higher by 0.2 to 1.0. So the fastest rate at 250 °C moved over a hundredfold on 17 of 75 faces. Both searches share their potentials and their rules for sites, and can miss the same path. These are calculated steps on ideal slabs, and no forecast of whether or where a film grows, even where the methods agree. A rule that we built on such steps called 22 of 50 published cases of selective deposition rightly (44%), where always saying “no selectivity” gets 25."], "members": [{"member": "HfCl₄ [hafnium tetrachloride]", "r²SCAN+rVV10": -1.33, "rev-vdW-DF2": -1.09, "optB88-vdW": -1.33, "HSE06-D3(BJ)": -1.39, "ωB97M-V": -1.48}, {"member": "MoCl₅ [molybdenum pentachloride]", "r²SCAN+rVV10": -0.68, "rev-vdW-DF2": -0.61, "optB88-vdW": -0.84, "HSE06-D3(BJ)": -0.82}, {"member": "MoO₂Cl₂ [dichlorodioxomolybdenum]", "r²SCAN+rVV10": -0.88, "rev-vdW-DF2": -0.72, "optB88-vdW": -0.93, "HSE06-D3(BJ)": -0.91, "ωB97M-V": -0.92}]}, {"quantity": "the energy of the fastest reaction's top on the full layer, from the reactants, in eV"}, {"quantity": "the whole precursor's adsorption energy on the layer with one molecule missing, in eV", "methods_and_checks": ["Plane-wave PAW DFT on slabs in the DFT code. Learned potentials proposed the structures, r²SCAN+rVV10 converged them, and any other method is a single point on those. Energies have no zero-point terms. Each member has the fastest of its searched reactions, by transition-state theory at 250 °C and 10 Pa, so the sort can change along the series. A product can fall back until its by-product leaves, or until a further step uses it up, which is assumed to take a second. An H atom that splits off an arriving molecule on a metal is assumed not to return. The layer is one packing in a small periodic cell, on an ideal slab, and a missing molecule repeats in every cell. A real layer has a range of gaps, and boundaries and dirt, and can spread aside to make room. A co-reactant can also change it, as by hydrolysing a silane's remaining ligands. So these numbers don't say whether a real film grows. No barrier in a layer has been checked against a measurement. Forty cases on layers were searched again, from another seed and with twice the effort. In r²SCAN+rVV10, 76 bound states moved by 0.06 eV on average (5% of the binding), and three were lower by 0.2 to 0.9 eV. 126 reactions' tops moved by 0.15 eV (13% of their mean distance from the gas's level): 12 were lower by 0.2 to 1.3 eV, and 14 higher by 0.2 to 1.0. So the fastest rate at 250 °C moved over a hundredfold on 17 of 75 faces. Both searches share their potentials and their rules for sites, and can miss the same path. These are calculated steps on ideal slabs, and no forecast of whether or where a film grows, even where the methods agree. A rule that we built on such steps called 22 of 50 published cases of selective deposition rightly (44%), where always saying “no selectivity” gets 25."], "members": [{"member": "HfCl₄ [hafnium tetrachloride]", "r²SCAN+rVV10": -2.06, "rev-vdW-DF2": -1.73, "optB88-vdW": -2.02, "HSE06-D3(BJ)": -2.06}, {"member": "MoCl₅ [molybdenum pentachloride]", "r²SCAN+rVV10": -1.87, "rev-vdW-DF2": -1.6, "optB88-vdW": -1.89, "HSE06-D3(BJ)": -1.86}, {"member": "MoO₂Cl₂ [dichlorodioxomolybdenum]", "r²SCAN+rVV10": -1.43, "rev-vdW-DF2": -1.14, "optB88-vdW": -1.36, "HSE06-D3(BJ)": -1.45, "ωB97M-V": -1.21}]}, {"quantity": "the energy of the fastest reaction's top on the layer with one molecule missing, from the reactants, in eV"}]}